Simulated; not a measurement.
{"reaction": "HfCl4 + GeH4 → HfHCl3 + GeH3Cl", "what": "Exchange of ligands in the gas: Cl on Hf changes places with H on the Ge of GeH4.", "about": "One reaction of two uncharged molecules in the gas. The first is a precursor for atomic layer or chemical vapour deposition, a fragment of one or the product of its earlier exchanges, and the other a co-reactant, etchant, by-product or radical that it may meet. Such reactions run where doses overlap, and are only analogues of those on a surface. The reaction was listed by rule, so the same pair may react faster in another way, and its molecules may never have been made. Each is taken as a monomer, though some, such as BH3 and many of Al's, dimerise. Formulas show which atoms are joined, and no multiple bonds.", "method": {"program": "PySCF 2.15.1, in Gaussian basis sets with density fitting. Elements beyond Kr have scalar-relativistic core potentials, and lighter ones no relativity.", "search": "The learned potential OrbMol-v2 searched each molecule's shapes, conformers and spins. It sought the path from random guesses with the bonds half made, and by drawing the free molecules together, and followed each saddle down on both sides. Isomers of one complex are taken to interconvert freely.", "structures": "The lowest few forms of each molecule and the lowest path's saddles were relaxed in ωB97X-D3(BJ), in def2-TZVP with def2-SVP on C and H. So were that path's intermediates, and the reactants' complex and the deepest one where the potential binds them by over 34 kJ/mol, in one whole spin. That functional also gave the harmonic vibrations (by finite differences), the dipoles, the Mayer bond orders and the Hirshfeld charges, whose free atoms are spherical, spin-restricted Hartree–Fock ones.", "energies": "Single points on those structures in def2-TZVPD, with no counterpoise correction. ωB97M-V is the main method, and each molecule has the spin that is lowest in it. Open shells are unrestricted, and so is a singlet saddle, pair's complex or molecule with a partly filled d shell, where ωB97X-D3(BJ) finds that lower. Those states were tested for stability only in that functional, from which the others start. The d⁰ molecules of Cr, Ru and Os were tested too, unless a doubt says otherwise, but are taken as open shells only where all four functionals prefer that by 8 kJ/mol or more, since exact exchange favours it. Other singlet molecules are restricted and untested. r²SCAN has no exact exchange, and usually puts barriers too low. Spin–orbit coupling is left out, but for the levels of free O, OH and halogen atoms, which are from separate first-order PBE0 runs in our DFT code.", "CCSD(T)": "On restricted Hartree–Fock orbitals with a frozen core, in def2-TZVPP, plus MP2's change on going to def2-QZVPP. It isn't extrapolated to a complete basis. Transition metals' outer s and p shells, and the d shells of Ga to Br and In to I, are correlated in these valence bases with no counterpoise correction, which overbinds their saddles and complexes (by up to 26 kJ/mol, or 39%, in a few tests in MP2).", "thermal_terms": "Ideal gases at 1 bar, of rigid rotors with unscaled harmonic vibrations, each in one conformer. The entropy of modes under about 100 cm⁻¹ is damped by Grimme's formula. All the methods share these terms.", "rates": "Transition-state theory from the free reactants over each saddle, with Eckart's tunnelling. That is in series with their meeting, as hard spheres 5 Å across, and with the products' parting, by detailed balance with such a meeting (or for a single product, with its falling apart at kT/h). They're forward rates, in the limit of high pressure, with any complex in a steady state. An error of 10 kJ/mol changes one eightfold at 300 °C. The shared entropies' error can be tenfold too, and isn't in the spread."}, "known_errors": ["Against measurements on small molecules, ωB97M-V missed three of our five marks. Its reaction enthalpies are off by 7 kJ/mol on average (8%) in 27 cases with no transition metal, which passed, and by 20 (24%) in 14 with one, which missed. Its 16 rates of abstraction are off threefold on average, which passed. Its 12 other rates are off twentyfold, and their changes between like cases by 106%, which missed. The worst are its only two of transition metals: Ti(NMe2)4 with NH3 is ten million times too slow, for no known reason, and Fe(CO)4 with H2, which changes spin, 20,000 times too fast. Its 20 activation energies are off by 7 kJ/mol (42%), which missed. In that order CCSD(T), which lacks that Ti case, is off by 6%, 16%, elevenfold, eightfold and 21%. Four more cases have no calculated rate. Nearly all the rates are of silanes and germanes, and none is of Mo, W, Ru, Rh or Ir, nor of an exchange between centres, a silylation, an addition to an oxo or a transfer of O.", "In 47 random cases with a rate, most of them small, a separate search from other random starts gave one over ten times higher in 1 (2%), by 300,000 times, and over ten times lower in 2.", "DFT refines only the potential's lowest saddle for a stage, unless that fails. "], "molecules": {"HfCl4": {"spin": "singlet", "reacting_bonds": ["Hf–Cl 2.31 Å, order 1.17"], "charges_e": ["Hf +0.66"], "dipole_D": 0.0, "symmetry_number": 12}, "GeH4": {"spin": "singlet", "reacting_bonds": ["Ge–H 1.53 Å, order 0.96"], "charges_e": ["Ge +0.24"], "dipole_D": 0.0, "symmetry_number": 12}, "HfHCl3": {"spin": "singlet", "reacting_bonds": ["Hf–H 1.83 Å, order 0.98"], "charges_e": ["Hf +0.66"], "dipole_D": 0.1, "symmetry_number": 3}, "GeH3Cl": {"spin": "singlet", "reacting_bonds": ["Ge–Cl 2.15 Å, order 1.01"], "charges_e": ["Ge +0.33"], "dipole_D": 2.04, "symmetry_number": 3}}, "reaction_enthalpy_at_298_K_kJ_mol": {"ωB97M-V": 129.4, "PW6B95-D3(BJ)": 133.2, "PBE0-D3(BJ)": 133.3, "r²SCAN-D4": 139.6, "CCSD(T)": 137.2, "range": "10.2 kJ/mol, 8% of their mean size", "signs": "agree"}, "of_which_zero_point_kJ_mol": -0.1, "reaction_entropy_at_298_K_J_mol_K": 28.1, "ωB97M-V_reaction_free_energy_at_1_bar_kJ_mol": {"100 °C": 118.7, "200 °C": 115.5, "300 °C": 112.3, "400 °C": 109.0}, "paths": [{"whole_spin": "singlet", "tries": 192, "path": "The lowest found. A lower one may exist.", "stages": [{"saddle_between": "the reactants' complex and the products' complex, by descents in DFT", "imaginary_mode_cm-1": "190i", "enthalpy_over_the_free_reactants_at_298_K_kJ_mol": {"ωB97M-V": 141.4, "PW6B95-D3(BJ)": 132.6, "PBE0-D3(BJ)": 133.3, "r²SCAN-D4": 140.9, "CCSD(T)": 145.0, "range": "12.4 kJ/mol, 9% of their mean size", "signs": "agree"}, "of_which_zero_point_kJ_mol": 6.2, "entropy_at_298_K_J_mol_K": -138.6, "parting": ["Hf–Cl 2.58 Å, order 0.52", "Ge–H 1.88 Å, order 0.35"], "forming": ["Hf–H 1.91 Å, order 0.55", "Ge–Cl 2.35 Å, order 0.64"], "other_bonds_between_the_two": ["Hf–Ge 2.93 Å, order 0.29"], "charge_on_the_first_reactants_atoms_e": -0.13, "structure_Å": "Hf 0.00 0.00 0.00; Cl 2.32 -0.26 0.23; Cl 0.02 -1.62 -2.01; Cl -0.34 2.15 0.85; Cl -1.14 -1.41 1.44; Ge -0.08 0.56 -2.87; H 0.84 0.09 -4.02; H 0.86 1.33 -1.89; H -1.27 1.29 -3.48; H -1.22 0.53 -1.38"}], "lowest_complexes_found": [{"what": "the products' complex", "enthalpy_over_the_free_reactants_at_298_K_kJ_mol": {"ωB97M-V": 97.6, "PW6B95-D3(BJ)": 100.9, "PBE0-D3(BJ)": 102.4, "r²SCAN-D4": 110.2, "range": "12.6 kJ/mol, 12% of their mean size", "signs": "agree"}, "entropy_at_298_K_J_mol_K": -117.3, "parting": ["Hf–Cl 2.74 Å, order 0.33", "Ge–H 2.83 Å, order 0.03"], "forming": ["Hf–H 1.84 Å, order 0.93", "Ge–Cl 2.21 Å, order 0.82"], "charge_on_the_first_reactants_atoms_e": -0.1}]}], "rates": {"°C": [100, 200, 300, 400], "log10_rate_constant_cm3_per_molecule_and_s": {"ωB97M-V": [-33.5, -29.1, -26.3, -24.3], "PW6B95-D3(BJ)": [-32.3, -28.2, -25.5, -23.6], "PBE0-D3(BJ)": [-32.4, -28.3, -25.6, -23.6], "r²SCAN-D4": [-33.4, -29.1, -26.3, -24.2], "CCSD(T)": [-34.0, -29.5, -26.6, -24.5], "range": [1.7, 1.3, 1.1, 0.9]}, "ωB97M-V_log10_chance_per_collision": [-23.9, -19.6, -16.8, -14.8], "ωB97M-V_limited_at_300_°C_by": "a saddle", "ωB97M-V_tunnelling_factor_at_the_highest_saddle": [1.0, 1.0, 1.0, 1.0]}, "run_times": ["search over shapes, conformers and spins, with the learned potential OrbMol-v2, 4 runs (5 atoms): 10 to 17 s each on 4 vCPUs (AMD EPYC, Intel Xeon).", "ωB97X-D3(BJ) relaxations and vibrations, and single points in four functionals, in PySCF, 2 runs (5 atoms): 129 to 181 s each on 8 vCPUs (AMD EPYC).", "ωB97X-D3(BJ) relaxations and vibrations, and single points in four functionals, in PySCF, 2 runs (5 atoms): 24 to 82 s each on 4 vCPUs (AMD EPYC).", "search for a reaction's path, with the learned potential OrbMol-v2, 2 runs (10 atoms): 101 to 402 s each on 16 vCPUs (AMD EPYC, Intel Xeon).", "ωB97X-D3(BJ) saddle search and vibrations, and single points in four functionals, in PySCF (10 atoms): 3,289 s on 8 vCPUs (AMD EPYC).", "ωB97X-D3(BJ) relaxation of a complex, its vibrations, and single points in four functionals, in PySCF (10 atoms): 685 s on 8 vCPUs (AMD EPYC).", "CCSD(T) in a triple-zeta basis, and MP2 in that and a quadruple-zeta one, in PySCF (10 atoms): 2,437 s on 16 vCPUs (Intel Xeon).", "CCSD(T) in a triple-zeta basis, and MP2 in that and a quadruple-zeta one, in PySCF, 2 runs (5 atoms): 132 to 256 s each on 8 vCPUs (AMD EPYC).", "CCSD(T) in a triple-zeta basis, and MP2 in that and a quadruple-zeta one, in PySCF, 2 runs (5 atoms): 41 to 44 s each on 4 vCPUs (AMD EPYC)."]}